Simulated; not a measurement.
{"series": "Wet etching by OH⁻ with N(CH₃)₄⁺, with 3 further water molecules: Si(OH)₃ bound to N", "what_changes": "the group that leaves", "about": "These values are gathered from the members' own records, and the series may have further members that aren't given here. A pair of members is compared in the methods that have both. The methods disagree on it if two put it in opposite orders, each by more than any stated margin, and it's otherwise too close to tell if one is within that margin. Signs are counted likewise. A percentage is null where the mean size is within the margin. Agreement between methods doesn't show that they're right.", "quantities": [{"quantity": "the free-energy barrier at 25 °C, in kJ/mol, as the largest rise from the separate reactants, their complex or an intermediate", "methods_and_checks": ["Each cluster is a free molecule, whose name gives the bond that breaks after a dash, or as atoms 1 and 2 of its SMILES, and one step's rate isn't a film's etch rate. The functionals' values are def2-TZVPD single points by PySCF 2.15.1, in SMD water unless another continuum is named, on B3LYP-D4's structures, which a learned potential proposed, and with B3LYP-D4's vibrations. Any CCSD(T) is Psi4 1.11's DLPNO, with MP2's correction to the basis limit and ωB97M-V's solvation. The separate reactants are the cluster alone, and the etchant with its waters, each at 1 mol/L but for water, which is pure. Every method's barrier is along the path whose top is the lowest found by ωB97M-V, though it may start from a minimum beside that path, and every method's highest free energy is on that same path, which needn't be the lowest by the other methods. These calculations missed their check against measurements. ωB97M-V's barriers are 13 kJ/mol (17%) off on average for molecules in water, and order 49 of 53 clearly different pairs rightly, but its differences are about as far off as the measured ones are large. Against films' etch rates it's 27 kJ/mol (30%) off for Si, Ge and their compounds, and 44 (54%) too low for metals' oxides. It orders only 24 of 35 clear pairs of films rightly, and wrongly makes nitride faster than silica in dilute HF, and Ge slower than Si in H₂O₂.", "Water's own path also runs in such a bath, so a barrier above water's doesn't mean that this etchant slows the step.", "The etchant's parts start together, and the cost of bringing them together from a dilute bath is left out."], "members": [{"member": "Si(OH)₃–NH₂", "note": "Associative. Its zero leaves out the coming together of C₄H₁₂N⁺ and OH⁻ from a dilute bath, whose free energy is +6 kJ/mol by ωB97M-V at 1 mol/L, from three waters round each.", "ωB97M-V": 49.0, "PBE0-D3(BJ)": 54.2, "r²SCAN-D4": 52.2, "LC-ωPBE-D3(BJ)": 50.0, "ωB97M-V in C-PCM": 61.8}, {"member": "Si(OH)₃–NHSiH₃", "note": "Associative. Its zero leaves out the coming together of C₄H₁₂N⁺ and OH⁻ from a dilute bath, whose free energy is +6 kJ/mol by ωB97M-V at 1 mol/L, from three waters round each.", "ωB97M-V": 59.2, "PBE0-D3(BJ)": 62.2, "r²SCAN-D4": 55.5, "LC-ωPBE-D3(BJ)": 58.3, "ωB97M-V in C-PCM": 66.4}, {"member": "Si(OH)₃–N(SiH₃)₂", "note": "Associative. Its zero leaves out the coming together of C₄H₁₂N⁺ and OH⁻ from a dilute bath, whose free energy is +6 kJ/mol by ωB97M-V at 1 mol/L, from three waters round each.", "ωB97M-V": 61.7, "PBE0-D3(BJ)": 68.6, "r²SCAN-D4": 67.0, "LC-ωPBE-D3(BJ)": 67.7, "ωB97M-V in C-PCM": 75.8}, {"member": "Si(OH)₃–NHSi(OH)₃", "note": "Associative. Its zero leaves out the coming together of C₄H₁₂N⁺ and OH⁻ from a dilute bath, whose free energy is +6 kJ/mol by ωB97M-V at 1 mol/L, from three waters round each.", "ωB97M-V": 55.3, "PBE0-D3(BJ)": 53.7, "r²SCAN-D4": 48.4, "LC-ωPBE-D3(BJ)": 53.4, "ωB97M-V in C-PCM": 54.7}], "agreement": {"margin": 4.0, "all methods": {"on_each_member's_sign": {"agree": 4, "disagree": 0}, "on_each_pair's_order": {"agree": 2, "disagree": 1, "too_close_to_tell": 3}}, "PBE0-D3(BJ) against ωB97M-V": {"on_each_member's_sign": {"agree": 4, "disagree": 0}, "on_each_pair's_order": {"agree": 3, "disagree": 0, "too_close_to_tell": 3}, "mean_difference": 3.38, "mean_absolute_difference_as_percent_of_the_mean_size": 7.4, "mean_absolute_difference_in_changes_between_members_as_percent_of_their_mean_size": 66.0}, "r²SCAN-D4 against ωB97M-V": {"on_each_member's_sign": {"agree": 4, "disagree": 0}, "on_each_pair's_order": {"agree": 2, "disagree": 0, "too_close_to_tell": 4}, "mean_difference": -0.525, "mean_absolute_difference_as_percent_of_the_mean_size": 8.5, "mean_absolute_difference_in_changes_between_members_as_percent_of_their_mean_size": 103.6}, "LC-ωPBE-D3(BJ) against ωB97M-V": {"on_each_member's_sign": {"agree": 4, "disagree": 0}, "on_each_pair's_order": {"agree": 3, "disagree": 0, "too_close_to_tell": 3}, "mean_difference": 1.05, "mean_absolute_difference_as_percent_of_the_mean_size": 4.4, "mean_absolute_difference_in_changes_between_members_as_percent_of_their_mean_size": 61.0}, "ωB97M-V in C-PCM against ωB97M-V": {"on_each_member's_sign": {"agree": 4, "disagree": 0}, "on_each_pair's_order": {"agree": 3, "disagree": 1, "too_close_to_tell": 2}, "mean_difference": 8.38, "mean_absolute_difference_as_percent_of_the_mean_size": 15.4, "mean_absolute_difference_in_changes_between_members_as_percent_of_their_mean_size": 118.3}}}, {"quantity": "the path's highest free energy above the separate reactants at 25 °C, in kJ/mol", "methods_and_checks": ["Each cluster is a free molecule, whose name gives the bond that breaks after a dash, or as atoms 1 and 2 of its SMILES, and one step's rate isn't a film's etch rate. The functionals' values are def2-TZVPD single points by PySCF 2.15.1, in SMD water unless another continuum is named, on B3LYP-D4's structures, which a learned potential proposed, and with B3LYP-D4's vibrations. Any CCSD(T) is Psi4 1.11's DLPNO, with MP2's correction to the basis limit and ωB97M-V's solvation. The separate reactants are the cluster alone, and the etchant with its waters, each at 1 mol/L but for water, which is pure. Every method's barrier is along the path whose top is the lowest found by ωB97M-V, though it may start from a minimum beside that path, and every method's highest free energy is on that same path, which needn't be the lowest by the other methods. These calculations missed their check against measurements. ωB97M-V's barriers are 13 kJ/mol (17%) off on average for molecules in water, and order 49 of 53 clearly different pairs rightly, but its differences are about as far off as the measured ones are large. Against films' etch rates it's 27 kJ/mol (30%) off for Si, Ge and their compounds, and 44 (54%) too low for metals' oxides. It orders only 24 of 35 clear pairs of films rightly, and wrongly makes nitride faster than silica in dilute HF, and Ge slower than Si in H₂O₂.", "Water's own path also runs in such a bath, so a barrier above water's doesn't mean that this etchant slows the step.", "The etchant's parts start together, and the cost of bringing them together from a dilute bath is left out."], "members": [{"member": "Si(OH)₃–NH₂", "ωB97M-V": 37.2, "PBE0-D3(BJ)": 40.5, "r²SCAN-D4": 35.3, "LC-ωPBE-D3(BJ)": 42.9, "ωB97M-V in C-PCM": 41.1}, {"member": "Si(OH)₃–NHSiH₃", "ωB97M-V": 39.1, "PBE0-D3(BJ)": 39.0, "r²SCAN-D4": 30.2, "LC-ωPBE-D3(BJ)": 41.7, "ωB97M-V in C-PCM": 33.2}, {"member": "Si(OH)₃–N(SiH₃)₂", "ωB97M-V": 40.8, "PBE0-D3(BJ)": 44.0, "r²SCAN-D4": 40.7, "LC-ωPBE-D3(BJ)": 50.8, "ωB97M-V in C-PCM": 39.8}, {"member": "Si(OH)₃–NHSi(OH)₃", "ωB97M-V": 25.0, "PBE0-D3(BJ)": 21.4, "r²SCAN-D4": 13.5, "LC-ωPBE-D3(BJ)": 26.5, "ωB97M-V in C-PCM": 16.9}], "agreement": {"margin": 4.0, "all methods": {"on_each_member's_sign": {"agree": 4, "disagree": 0}, "on_each_pair's_order": {"agree": 3, "disagree": 0, "too_close_to_tell": 3}}, "PBE0-D3(BJ) against ωB97M-V": {"on_each_member's_sign": {"agree": 4, "disagree": 0}, "on_each_pair's_order": {"agree": 3, "disagree": 0, "too_close_to_tell": 3}, "mean_difference": 0.7, "mean_absolute_difference_as_percent_of_the_mean_size": 7.2, "mean_absolute_difference_in_changes_between_members_as_percent_of_their_mean_size": 48.7}, "r²SCAN-D4 against ωB97M-V": {"on_each_member's_sign": {"agree": 4, "disagree": 0}, "on_each_pair's_order": {"agree": 3, "disagree": 0, "too_close_to_tell": 3}, "mean_difference": -5.6, "mean_absolute_difference_as_percent_of_the_mean_size": 15.8, "mean_absolute_difference_in_changes_between_members_as_percent_of_their_mean_size": 83.6}, "LC-ωPBE-D3(BJ) against ωB97M-V": {"on_each_member's_sign": {"agree": 4, "disagree": 0}, "on_each_pair's_order": {"agree": 3, "disagree": 0, "too_close_to_tell": 3}, "mean_difference": 4.95, "mean_absolute_difference_as_percent_of_the_mean_size": 13.9, "mean_absolute_difference_in_changes_between_members_as_percent_of_their_mean_size": 58.0}, "ωB97M-V in C-PCM against ωB97M-V": {"on_each_member's_sign": {"agree": 4, "disagree": 0}, "on_each_pair's_order": {"agree": 3, "disagree": 0, "too_close_to_tell": 3}, "mean_difference": -2.78, "mean_absolute_difference_as_percent_of_the_mean_size": 13.3, "mean_absolute_difference_in_changes_between_members_as_percent_of_their_mean_size": 83.0}}}]}